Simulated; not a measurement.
{"formula": "LaYMn4Ge4", "space_group": "P4/mmm", "property": "orbital make-up of the electronic states", "method": {"name": "r²SCAN, with Löwdin's projections of the states", "program": "our DFT code", "known_error": "In our tests on 61 crystals, our DFT code and VASP agreed within 0.05 eV on a centre and 1 point on a share nine times in ten, but another choice of orbitals often changes a share by 10 to 60% of itself, and typically moves a centre by 0.1 eV, or by 0.3 for an early metal's d and 0.7 for a metal's p."}, "notes": ["Our DFT code projects the states on free atoms' orbitals, made orthogonal by Löwdin's method, and our own script averages over energy, so counts and shares are approximate.", "A shell's centre is the mean energy of the middle 80% of its filled states, over all its element's atoms, and its marks are the means around their 10% and 90% points. Its count includes its share of the bonds, so a formally empty shell has one too.", "Energies are from the Fermi level, and states are counted down to −12 eV, or −17 for La 5d, Y 4d, Ge 4s and Ge 4p. A shell may have gaps between its marks, so its centre is a mean and needn't be a level. Weight in a distant band can pull a mark far out, and the centre too.", "Densities of states are of both spins, and are converged to about 5%, except beside narrow peaks and in dips. Those at the Fermi level are averaged over about 0.1 eV, so beside a steep edge they take in its tail.", "The rest of the states lies in shells that aren't named, such as most elements' outer s, or in no orbital, as between the atoms. Most metals' empty p shells aren't projected on, so their neighbours' counts and shares take in part of that weight.", "The d shells of La and Y are wide enough to take in part of the neighbours' states, so their weight in the filled states and at the Fermi level can be too high.", "The f shell of La is empty in the free atom, so its count is mixed in from other states, and its weight in the filled states and at the Fermi level depends much on the projection.", "The remaining notes are on the crystal's structure and ground state.", "r²SCAN can give a metal moments that are too large, or that the real one lacks, and can choose the wrong order.", "r²SCAN's large moments on Mn made several metals' volumes over 5% too large in our tests."], "structure": {"cell": {"a": 4.155, "c": 10.949}, "sites": [["La", "1a", 0, 0, 0], ["Y", "1d", 0.5, 0.5, 0.5], ["Mn", "4i", 0, 0.5, 0.2572], ["Ge", "2g", 0, 0, 0.386], ["Ge", "2h", 0.5, 0.5, 0.123]], "relaxed_in": "r²SCAN", "starting_structure": "a guess, made by putting other elements into another crystal's structure, and relaxing or resizing it with learned potentials"}, "values": {"filled_shells": {"La 5d": {"electrons_per_atom": 2.2, "centre_eV": -2.75, "lower_mark_eV": -8.1, "upper_mark_eV": -0.3}, "La 4f": {"electrons_per_atom": 0.2, "centre_eV": -1.75, "lower_mark_eV": -5.1, "upper_mark_eV": -0.3}, "Y 4d": {"electrons_per_atom": 2.1, "centre_eV": -2.79, "lower_mark_eV": -8.0, "upper_mark_eV": -0.6}, "Mn 3d": {"electrons_per_atom": 5.6, "centre_eV": -3.21, "lower_mark_eV": -4.5, "upper_mark_eV": -1.2}, "Ge 4s": {"electrons_per_atom": 1.4, "centre_eV": -9.22, "lower_mark_eV": -10.8, "upper_mark_eV": -5.0}, "Ge 4p": {"electrons_per_atom": 3.3, "centre_eV": -3.19, "lower_mark_eV": -5.8, "upper_mark_eV": -1.2}}, "states_at_the_fermi_level_per_eV_per_atom": 0.48, "mean_states_per_eV_per_atom_in_ranges_from_the_fermi_level": {"−1.5 to 0 eV": 0.43, "−0.3 to 0 eV": 0.39, "0 to 0.3 eV": 0.44, "0 to 1.5 eV": 0.76}, "shares_at_the_fermi_level_percent": {"Mn 3d": 43, "La 5d": 24, "Ge 4p": 14, "Y 4d": 6, "Ge 4s": 2, "La 4f": 1, "the rest": 9}, "states_at_the_fermi_level_per_eV_per_atom_of_its_element": {"La 5d": 1.15, "La 4f": 0.059, "Y 4d": 0.3, "Mn 3d": 0.52, "Ge 4s": 0.03, "Ge 4p": 0.17}}, "ground_state": {"method": "r²SCAN", "program": "our DFT code", "energy_above_hull_meV_per_atom": 0, "magnetic_order": "antiferromagnetic"}, "notes_on_the_results": {"notes": ["Within 1.5 eV of the Fermi level the density of states, per eV and atom and averaged over about 0.1 eV, is highest (1.40) at +1.40 eV. Within 1.5 eV of the Fermi level it is lowest (0.26) at −0.30 eV."]}, "run_times": {"this_property": ["Our DFT code, r²SCAN single point with density of states (20 atoms, 243 k-points, 768-point k-mesh for the density of states, spin-polarised): 1.9 min on 16 vCPUs (AMD EPYC)."]}}